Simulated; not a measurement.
{"material": "Cmc2₁ K₂S₃(110) on P-3m1 Hf₂N₂S(0001)", "family": "junctions of semiconductors and insulators", "design": {"substrate": "Hf2N2S", "film": "K2S3", "fit": 1}, "method": "One abrupt interface between two stoichiometric slabs in vacuum, at 0 K, with the film strained to the substrate. Indices are on the axes of each space group's standard setting. Each crystal was relaxed beforehand in r²SCAN+rVV10 in VASP. The learned potential PET-MAD ranked its faces and endings, and with D3 chose the arrangement, and but for magnetic metals and some other magnets set the film's thinning and inner displacements and each slab's far face, which DFT holds as they are. r²SCAN+rVV10 in our DFT code (PAW, 480 eV, dipole correction) relaxed up to 6 Å on each side of the interface, and the same atoms of each slab alone, for up to three pairs of endings. The values are those of the pair with the highest work of separation less the cost of its two cuts, which is the potential's less what the bare slabs gain in DFT. Band edges are those of the unstrained bulk crystals in HSE06, plus any spin–orbit shift from r²SCAN in VASP, lined up by the atoms' potentials in each slab's middle, and followed to the interface along any field there.", "check_against_measurements": {"summary": "The valence offsets were compared with published measurements on 103 pairs, whatever face was measured, and the conduction offsets on 40, many of them derived from measured gaps. They were 0.91 and 0.93 eV off (root mean square). Half of the valence offsets were within 0.38 eV, but 19 missed by over 1 eV, and the worst by 3.9 eV. Sorted afterwards, those with a face that is said to be made neutral by a partly filled plane, or with a warning of a field, did no better than predicting no change, and those with a gap of over 6 eV were about 1.2 eV off. The work and the dipole are unchecked. About a fifth of the library was added after this comparison: most of its magnets, ordered alloys and semimetals, every crystal of over 24 atoms, and those with Pr, Nd or a noble gas.", "properties": {"valence offset": {"bar": "missed, with a mean error in a change of 0.92 eV, against a bar of 0.35 and 1.76 for predicting no change", "least_change_taken_as_resolved": "0.95 eV"}, "conduction offset": {"bar": "missed, with a mean error in a change of 0.70 eV, against a bar of 0.35 and 1.42 for predicting no change", "least_change_taken_as_resolved": "0.95 eV"}}}, "warnings": ["Nothing tests how far the two crystals would react in time, or whether this interface could be grown. Other faces, endings or oxygen contents can give very different values."], "substrate": {"formula": "Hf2N2S", "space_group": "P-3m1", "lattice_lengths_A": [3.571, 3.571, 6.394], "face": "(0001)", "cells_in_the_ending": 1, "outer_planes_before_relaxing": "N, Hf at 0.4 Å, S at 2.3 Å", "on_the_relaxed_bare_face": "each element's outermost atom lies at a depth of 0.0 Å for N, 0.5 Å for Hf and 2.4 Å for S", "hse06_gap_eV": 1.75, "r2scan_rvv10_gap_without_spin_orbit_coupling_eV": 1.18, "spin_orbit_coupling_included": true, "bare_ionisation_energy_eV": 6.06, "bare_electron_affinity_eV": 4.31}, "film": {"formula": "K2S3", "space_group": "Cmc2_1", "lattice_lengths_A": [7.272, 9.871, 7.346], "face": "(110)", "cells_in_the_ending": 1, "outer_planes_before_relaxing": "KS, S at 1.3 Å, KS at 2.0 Å, KS at 3.0 Å", "on_the_relaxed_bare_face": "each element's outermost atom lies at a depth of 0.0 Å for S and 0.1 Å for K", "note": "The lattice lengths are the unstrained crystal's, and the bare levels the strained film's.", "hse06_gap_eV": 2.37, "r2scan_rvv10_gap_without_spin_orbit_coupling_eV": 1.57, "spin_orbit_coupling_included": false, "bare_ionisation_energy_eV": 4.36, "bare_electron_affinity_eV": 2.0}, "fit": "1 cell of K₂S₃(110) on 4 of Hf₂N₂S(0001), with [1-10] along [1-100], in 44.2 Å² and 120 atoms; the film is strained by +0.9% and −2.8% in the plane and +0.5% along its normal", "values": {"valence_offset_eV": 0.08, "conduction_offset_eV": 0.7, "work_of_separation_J_per_m2": 0.54, "shortest_distance_across_A": 2.61, "interface_dipole_eV": -1.61, "alignment": "between types I and II, as the two valence edges are nearly level"}, "standard_errors": {}, "definitions": {"valence_offset_eV": "The film's valence edge less the substrate's.", "conduction_offset_eV": "The film's conduction edge less the substrate's.", "work_of_separation_J_per_m2": "The energy to part the interface into two relaxed slabs, with the film still strained.", "shortest_distance_across_A": "The shortest distance between an atom of the substrate and one of the film.", "interface_dipole_eV": "How far joining raises the film's levels against the substrate's, from where a common vacuum level puts them."}, "search": ["the learned potential PET-MAD, with D3's dispersion, relaxed 32 placings, and has a work of separation of 0.52 J/m² for this one", "Hf₂N₂S ends, before relaxing and in one cell of its face, in N, Hf at 0.4 Å, S at 2.3 Å", "K₂S₃ ends, before relaxing and in one cell of its face, in KS, S at 1.3 Å, KS at 2.0 Å, KS at 3.0 Å"], "other_endings": [], "bonding": "shortest distance across 2.61 Å (S–Hf, the film's atom first); contacts within 1.17 times their covalent radii and 0.7 Å of both atoms' shortest: S–Hf 2.3 per nm² at 2.61 Å, K–N 2.3 per nm² at 2.94 Å, K–Hf 2.3 per nm² at 3.27 Å", "structure": {"cell_A": [[0.0, 6.185, 0.0], [-7.142, 0.0, 0.0], [0.0, 0.0, 64.0]], "symbols": "N Hf S Hf N N Hf S Hf N N Hf S Hf N N Hf S Hf N N Hf S Hf N N Hf S Hf N N Hf S Hf N N Hf S Hf N N Hf S Hf N N Hf S Hf N N Hf S Hf N N Hf S Hf N N Hf S Hf N N Hf S Hf N N Hf S Hf N N Hf S Hf N K S S K S S K S S K K S S K S S K S S K K S S K S S K S S K K S S K S S K S S K", "substrate_atoms": 80, "positions_from_the_learned_potential_A": [[-3.57, 2.06, 7.6], [-1.79, 1.03, 8.13], [-3.57, 0.0, 10.03], [-3.57, 2.06, 11.91], [-1.79, 1.03, 12.36], [-3.57, 2.06, 14.08], [-1.79, 1.03, 14.53], [-3.57, -0.0, 16.42], [-3.57, 2.06, 18.31], [-1.79, 1.03, 18.76], [-3.57, 2.06, 20.48], [-1.79, 1.03, 20.92], [-3.57, -0.0, 22.81], [-3.57, 2.06, 24.71], [-1.79, 1.03, 25.15], [-3.57, 2.06, 26.86], [-1.78, 1.04, 27.32], [-3.55, 6.15, 29.2], [-3.59, 2.05, 30.92], [-1.8, 1.13, 31.64], [-5.36, 5.16, 7.6], [-3.57, 4.12, 8.13], [-5.35, 3.1, 10.03], [-5.36, 5.15, 11.91], [-3.57, 4.12, 12.36], [-5.36, 5.15, 14.08], [-3.57, 4.12, 14.53], [-5.36, 3.09, 16.42], [-5.36, 5.15, 18.31], [-3.57, 4.12, 18.76], [-5.36, 5.15, 20.48], [-3.57, 4.12, 20.92], [-5.36, 3.09, 22.81], [-5.36, 5.15, 24.71], [-3.57, 4.12, 25.15], [-5.36, 5.15, 26.86], [-3.56, 4.12, 27.31], [-5.38, 3.1, 29.17], [-5.37, 5.15, 31.03], [-3.63, 4.05, 31.62], [-0.0, 2.06, 7.6], [-5.36, 1.03, 8.13], [-7.14, 0.0, 10.03], [-0.0, 2.06, 11.91], [-5.36, 1.03, 12.36], [-7.14, 2.06, 14.08], [-5.36, 1.03, 14.53], [0.0, 0.0, 16.42], [-7.14, 2.06, 18.31], [-5.36, 1.03, 18.76], [-7.14, 2.06, 20.48], [-5.36, 1.03, 20.92], [0.0, 0.0, 22.81], [-7.14, 2.06, 24.71], [-5.36, 1.03, 25.15], [-7.14, 2.06, 26.86], [-5.36, 1.02, 27.31], [-7.14, 0.0, 29.21], [-7.14, 2.07, 31.05], [-5.33, 1.02, 31.62], [-1.79, 5.16, 7.6], [-0.0, 4.12, 8.13], [-1.78, 3.1, 10.03], [-1.79, 5.15, 11.91], [-0.0, 4.12, 12.36], [-1.79, 5.15, 14.08], [-0.0, 4.12, 14.53], [-1.79, 3.09, 16.42], [-1.79, 5.15, 18.31], [-0.0, 4.12, 18.76], [-1.79, 5.15, 20.48], [-0.0, 4.12, 20.92], [-1.79, 3.09, 22.81], [-1.79, 5.15, 24.71], [-0.0, 4.12, 25.15], [-1.78, 5.16, 26.86], [-0.01, 4.13, 27.31], [-1.77, 3.1, 29.19], [-1.81, 5.17, 31.39], [-7.11, 4.11, 31.63], [-6.45, 1.65, 56.31], [-5.82, 4.77, 56.4], [-4.49, 3.72, 55.21], [-1.26, 4.43, 54.55], [-1.93, 1.35, 54.42], [-5.52, 3.07, 53.52], [-4.73, 6.16, 53.37], [-0.78, 0.78, 52.77], [-1.95, 5.6, 51.69], [-3.07, 2.52, 51.45], [-6.64, 3.71, 50.57], [-5.52, 0.66, 50.34], [-4.34, 5.47, 49.29], [-1.14, 0.11, 48.7], [-1.96, 3.23, 48.47], [-5.5, 4.83, 47.68], [-4.7, 1.77, 47.45], [-0.78, 2.59, 46.88], [-1.93, 1.21, 45.81], [-3.07, 4.34, 45.57], [-6.64, 5.55, 44.69], [-5.52, 2.49, 44.46], [-4.34, 1.12, 43.41], [-1.14, 1.94, 42.81], [-1.96, 5.06, 42.59], [-5.49, 0.48, 41.8], [-4.7, 3.6, 41.57], [-0.78, 4.42, 41.0], [-1.93, 3.04, 39.93], [-3.07, 6.17, 39.69], [-6.64, 1.17, 38.84], [-5.51, 4.31, 38.58], [-4.37, 2.91, 37.53], [-1.16, 3.7, 36.92], [-1.96, 0.58, 36.73], [-5.58, 2.26, 35.96], [-4.94, 5.35, 35.59], [-0.87, 0.01, 35.06], [-2.24, 5.04, 33.96], [-3.03, 2.01, 34.15]], "relaxed_positions_A": [[-3.57, 2.06, 7.6], [-1.79, 1.03, 8.13], [-3.57, 0.0, 10.03], [-3.57, 2.06, 11.91], [-1.79, 1.03, 12.36], [-3.57, 2.06, 14.08], [-1.79, 1.03, 14.53], [-3.57, 0.0, 16.42], [-3.57, 2.06, 18.31], [-1.79, 1.03, 18.76], [-3.57, 2.06, 20.48], [-1.79, 1.03, 20.92], [-3.57, 0.0, 22.81], [-3.57, 2.06, 24.71], [-1.79, 1.03, 25.15], [-3.57, 2.06, 26.88], [-1.78, 1.03, 27.32], [-3.55, 6.16, 29.22], [-3.59, 2.06, 30.94], [-1.8, 1.13, 31.64], [-5.36, 5.16, 7.6], [-3.57, 4.12, 8.13], [-5.35, 3.1, 10.03], [-5.36, 5.15, 11.91], [-3.57, 4.12, 12.36], [-5.36, 5.15, 14.08], [-3.57, 4.12, 14.53], [-5.36, 3.09, 16.42], [-5.36, 5.15, 18.31], [-3.57, 4.12, 18.76], [-5.36, 5.15, 20.48], [-3.57, 4.12, 20.92], [-5.36, 3.09, 22.81], [-5.36, 5.15, 24.71], [-3.57, 4.12, 25.15], [-5.36, 5.15, 26.87], [-3.57, 4.13, 27.31], [-5.38, 3.1, 29.19], [-5.37, 5.15, 31.05], [-3.64, 4.06, 31.64], [-0.0, 2.06, 7.6], [-5.36, 1.03, 8.13], [-7.14, 0.0, 10.03], [-0.0, 2.06, 11.91], [-5.36, 1.03, 12.36], [-7.14, 2.06, 14.08], [-5.36, 1.03, 14.53], [0.0, 0.0, 16.42], [-7.14, 2.06, 18.31], [-5.36, 1.03, 18.76], [-7.14, 2.06, 20.48], [-5.36, 1.03, 20.92], [0.0, 0.0, 22.81], [-7.14, 2.06, 24.71], [-5.36, 1.03, 25.15], [-7.14, 2.06, 26.87], [-5.36, 1.03, 27.31], [-7.14, 0.01, 29.23], [-7.14, 2.08, 31.08], [-5.33, 1.03, 31.63], [-1.79, 5.16, 7.6], [-0.0, 4.12, 8.13], [-1.78, 3.1, 10.03], [-1.79, 5.15, 11.91], [0.0, 4.12, 12.36], [-1.79, 5.15, 14.08], [0.0, 4.12, 14.53], [-1.79, 3.09, 16.42], [-1.79, 5.15, 18.31], [0.0, 4.12, 18.76], [-1.79, 5.15, 20.48], [0.0, 4.12, 20.92], [-1.79, 3.09, 22.81], [-1.79, 5.15, 24.71], [0.0, 4.12, 25.15], [-1.78, 5.16, 26.87], [-0.0, 4.13, 27.31], [-1.77, 3.11, 29.21], [-1.8, 5.17, 31.38], [-7.1, 4.12, 31.65], [-6.47, 1.62, 56.3], [-5.84, 4.73, 56.39], [-4.5, 3.69, 55.2], [-1.28, 4.39, 54.54], [-1.95, 1.31, 54.42], [-5.54, 3.03, 53.51], [-4.75, 6.13, 53.36], [-0.8, 0.75, 52.76], [-1.97, 5.57, 51.68], [-3.09, 2.48, 51.44], [-6.66, 3.68, 50.57], [-5.54, 0.62, 50.33], [-4.35, 5.44, 49.29], [-1.15, 0.07, 48.69], [-1.98, 3.19, 48.46], [-5.51, 4.8, 47.67], [-4.72, 1.73, 47.44], [-0.79, 2.55, 46.87], [-1.94, 1.18, 45.8], [-3.08, 4.3, 45.56], [-6.66, 5.51, 44.68], [-5.54, 2.46, 44.45], [-4.35, 1.09, 43.4], [-1.15, 1.9, 42.81], [-1.98, 5.02, 42.58], [-5.51, 0.44, 41.79], [-4.72, 3.57, 41.56], [-0.79, 4.38, 40.99], [-1.94, 3.01, 39.92], [-3.08, 6.14, 39.68], [-6.64, 1.16, 38.83], [-5.53, 4.31, 38.57], [-4.37, 2.91, 37.51], [-1.16, 3.69, 36.91], [-1.96, 0.56, 36.74], [-5.6, 2.25, 35.95], [-4.94, 5.35, 35.58], [-0.86, 0.0, 35.07], [-2.24, 5.04, 33.95], [-3.03, 2.01, 34.16]], "largest_force_eV_per_A": 0.051}, "run_times": ["structure search with the learned potential PET-MAD and D3 (120 atoms): 250 s on 16 vCPUs (AMD EPYC).", "r²SCAN+rVV10 potentials and edges of a bulk crystal in our DFT code, 2 runs (5 to 10 atoms): 5 to 6 s each on 16 vCPUs (AMD EPYC).", "HSE06 band edges of a bulk crystal in our DFT code, 2 runs (5 to 10 atoms): 7 to 12 s each on 16 vCPUs (AMD EPYC).", "r²SCAN+rVV10 relaxation of a slab in our DFT code, 3 runs (40 to 120 atoms): 57 to 224 s each on 16 vCPUs (AMD EPYC, Intel Xeon).", "r²SCAN+rVV10 single point of a slab in our DFT code, 3 runs (40 to 120 atoms): 37 to 233 s each on 16 vCPUs (AMD EPYC, Intel Xeon)."]}